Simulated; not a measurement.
{"formula": "Cs2InCmI6", "space_group": "Fm-3m", "property": "effective masses", "method": {"name": "r²SCAN+rVV10 without spin–orbit coupling or phonons, as the bare bands' conductivity masses, averaged over each edge's carriers at 300 K", "program": "The DFT code and BoltzTraP2 26.3.1", "known_error": "We have no test on magnets or on bands as narrow as its electrons', whose masses depend strongly on the functional, and whose real carriers often hop as small polarons."}, "notes": ["The distance to the next band is the least at one k-point, among the states within 0.1 eV of the edge.", "A density-of-states mass is that of one band with both spins which would hold as many carriers.", "The moments are held in their order, which a real crystal may have lost at 300 K. Another order, even of nearly the same energy, can halve or double a heavy mass.", "Values are capped at 50 mₑ. A heavier mass is only rough, and the interpolation's noise can make it far too light.", "In reality an actinide's 5f bands are much changed by spin–orbit coupling and by correlation, which are left out, so the figures for any edge that is made of them are only a rough guide.", "The remaining notes are on the crystal's structure and ground state.", "Nearly all the compounds of Cm from which the hull is built are copies of like elements' compounds, so a missing competing phase is likelier than usual.", "The gap of a halide in r²SCAN+rVV10 is typically 25 to 35% too narrow, by our tests.", "With spin–orbit coupling a gap in r²SCAN+rVV10 is usually too narrow, so it needn't be nearer the real one than the gap without.", "r²SCAN+rVV10 can choose the wrong magnetic order, or give one to a crystal that really has none."], "caution": "Some of these results are doubtful; see the notes after them.", "values": {"electron_mass_mₑ": "over 50", "electron_density_of_states_mass_mₑ": 16, "effective_density_of_conduction_states_at_300_K_per_cm3": 1.6e+21, "conduction_bottom_at": "Γ", "distance_to_the_next_conduction_band_of_its_spin_eV": 0.06, "distance_to_the_conduction_bottom_of_the_other_spin_eV": 0.53, "hole_mass_mₑ": 0.37, "hole_density_of_states_mass_mₑ": 0.55, "effective_density_of_valence_states_at_300_K_per_cm3": 1e+19, "valence_top_at": "L", "distance_to_the_next_valence_band_of_its_spin_eV": 1.41, "distance_to_the_valence_top_of_the_other_spin_eV": 0.14}, "structure": {"cell": {"a": 12.6}, "sites": [["Cs", "8c", 0.25, 0.25, 0.25], ["In", "4a", 0, 0, 0], ["Cm", "4b", 0.5, 0.5, 0.5], ["I", "24e", 0.258, 0, 0]], "relaxed_in": "r²SCAN+rVV10", "starting_structure": "a guess, made by putting other elements into another crystal's structure, with its cell estimated from like compounds, by learned potentials and a fit to DFT's volumes"}, "ground_state": {"method": "r²SCAN+rVV10", "program": "dft", "energy_above_hull_meV_per_atom": 60, "magnetic_order": "ferromagnetic", "kind_of_order_is_decided_in_this_method": false}, "notes_on_the_results": {"notes": ["Electrons, whose edge lies at Γ: 310 mₑ in all directions. Their density-of-states mass, that of one band with both spins which would hold as many carriers as all their valleys do, is 16.0 mₑ. At the edge's own wavevector, the next band of its spin lies 0.13 eV higher. Among the states within 0.1 eV of the edge, that vertical distance falls to about 0.06 eV. The other spin's edge lies about 0.53 eV higher.", "HSE06 puts the conduction bottom at L, so the electrons' masses may differ from these.", "A check of the slopes at some points suggests that the interpolation makes the electrons about 8% too heavy.", "The remaining notes are on the crystal's structure and ground state.", "The magnetic order is undecided, since the lowest states are too close to rank with confidence.", "The gap depends on the order: in r²SCAN+rVV10 and on the same k-points, another state, with opposed spins and no net moment, has a gap that is 0.07 eV wider."]}, "run_times": {"this_property": ["r²SCAN+rVV10 single point with band energies, 6 runs (10 atoms, 128 k-points, spin-polarised): from 33 s (bands at 10 k-points) to 2.6 min (bands at 320 k-points) on 16 vCPUs (Intel Xeon), summing to 8.3 min.", "BoltzTraP2, band interpolation and Boltzmann transport (10 atoms, 9 bands, 174 irreducible k-points): 6 s on 4 vCPUs (AMD EPYC).", "Together these used 2.2 vCPU-hours."]}}